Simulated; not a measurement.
{"title": "Ordered monolayers of R–PO(OH)₂ (R = octadecyl) on bare Ag(111)", "method": "Plane-wave PAW DFT in VASP 6.6.1, at 0 K with no vibrations. rev-vdW-DF2 relaxed the structures, and r²SCAN+rVV10, optB88-vdW and BEEF-vdW are single points on those. The three vdW-DFs use VASP's recommended PAW datasets at 500 eV, and r²SCAN+rVV10 harder ones at 600 eV. The single points have real-space projectors, a dipole correction and on a metal a finer mesh of k-points than the relaxations. Smearing is Gaussian, of 0.15 eV on a metal and otherwise 0.03, and energies are extrapolated to none. At each density, rigid molecules with extended chains were packed from random starts, the learned potential PET-MAD-S with D3 relaxed and varied the best of those, and DFT relaxed the lowest few. The free molecule is the lowest of up to four conformers, with its chain extended.", "known_errors": "This kind of calculation missed our marks against measured monolayers, each of which was compared at its measured density, or else at the one with the lowest energy per molecule. For 33 layers the change of work function was off by 0.5 to 0.6 eV (69 to 87%, by the functional), mostly too negative, which is about as poor as guessing one value. Only 8 of those were measured from a clean face, and there rev-vdW-DF2 was off by 0.4 eV (56%). The tilts of 22 were off by 23° (109%), mostly too large. The thicknesses of 13 were off by 18%, and the densities of 18 by 19%, both mostly too small. The energies are unchecked. A second, harder search of 55 random layers found a packing over 0.1 eV lower for 3 of them, by up to 0.3 eV (16%). It moved their changes of work function, which depend strongly on the packing, by about 0.14 eV (12%) on average, and by up to 1.6 eV. Finer k-points moved 16 layers' energies by at most 0.02 eV (0.3% on average). The layer is a perfect crystal with at most three molecules in its cell, on a flat face. So small a cell can space the heads unevenly, which overstates a layer's crowding. A real layer has disordered chains, domains and pinholes, and may rebuild the face, as thiolates do on Cu, Ag and Au by binding adatoms. The search started from the stated form of the head, with acidic protons free to move, so another form may be lower. No barrier to forming the layer, or to its falling apart, was calculated. The energies leave out the entropy that a gas loses on binding, and any solvent, so they don't by themselves say which density forms. ", "face": {"name": "bare Ag(111)", "made": "The slab was cut from the bulk crystal, with 4 atomic layers. The lowest 2 are held at the bulk's places. It keeps the lattice constants of r²SCAN+rVV10, and was relaxed again in each layer's own cell."}, "molecule": {"formula": "C₁₈H₃₉O₃P", "smiles": "OP(=O)(O)CCCCCCCCCCCCCCCCCC", "R": "octadecyl"}, "equation": "R–PO(OH)₂ → RPO₃* + H₂", "notation": "* marks what is on the face, and a negative energy is downhill from the clean face and the gas. A tilt is from the face's normal, and the thickness runs from the clean face's highest atom to each molecule's highest, both other than H, and is averaged over the cell's molecules. The change of work function is that of the vacuum level over the face, against that under the slab.", "layers": [{"molecules_per_nm²": 4.63, "area_per_molecule_Å²": 21.6, "molecules_in_the_cell": 1, "k_points": "10×10", "energy_of_the_equation_per_molecule_eV": {"rev-vdW-DF2": -1.0, "r²SCAN+rVV10": -1.42, "optB88-vdW": -1.84, "BEEF-vdW": -0.26}, "energy_per_area_in_rev-vdW-DF2_eV_per_nm²": -4.7, "change_of_work_function_eV": {"rev-vdW-DF2": 0.43, "r²SCAN+rVV10": 0.69, "optB88-vdW": 0.5, "BEEF-vdW": 0.75}, "work_function_of_the_clean_slab_eV": {"rev-vdW-DF2": 4.77, "r²SCAN+rVV10": 4.53, "optB88-vdW": 4.78, "BEEF-vdW": 4.64}, "tilt_of_each_tail_degrees": [38], "thickness_Å": 20.9, "gauche_bonds_within_the_cell's_tails": 0, "each_molecule's_bonds_to_the_face_Å": ["O–Ag 2.30, O–Ag 2.32, O–Ag 2.34, O–Ag 2.38, O–Ag 2.41, O–Ag 2.47, O–Ag 2.56"], "packings_relaxed_with_the_potential": 69, "DFT's_other_packings_above_it_eV_per_molecule": [0.0, 0.02]}, {"molecules_per_nm²": 3.97, "area_per_molecule_Å²": 25.2, "molecules_in_the_cell": 2, "k_points": "4×9", "energy_of_the_equation_per_molecule_eV": {"rev-vdW-DF2": -1.1, "r²SCAN+rVV10": -1.44, "optB88-vdW": -1.9, "BEEF-vdW": -0.52}, "energy_per_area_in_rev-vdW-DF2_eV_per_nm²": -4.4, "change_of_work_function_eV": {"rev-vdW-DF2": 0.38, "r²SCAN+rVV10": 0.61, "optB88-vdW": 0.45, "BEEF-vdW": 0.69}, "work_function_of_the_clean_slab_eV": {"rev-vdW-DF2": 4.8, "r²SCAN+rVV10": 4.55, "optB88-vdW": 4.8, "BEEF-vdW": 4.67}, "tilt_of_each_tail_degrees": [45, 45], "thickness_Å": 18.9, "gauche_bonds_within_the_cell's_tails": 0, "each_molecule's_bonds_to_the_face_Å": ["O–Ag 2.32, O–Ag 2.32, O–Ag 2.35, O–Ag 2.35, O–Ag 2.45, O–Ag 2.55, O–Ag 2.57", "O–Ag 2.25, O–Ag 2.26, O–Ag 2.27, O–Ag 2.33, O–Ag 2.36"], "packings_relaxed_with_the_potential": 80, "DFT's_other_packings_above_it_eV_per_molecule": [0.0, 0.0]}, {"molecules_per_nm²": 3.47, "area_per_molecule_Å²": 28.8, "molecules_in_the_cell": 1, "k_points": "8×8", "energy_of_the_equation_per_molecule_eV": {"rev-vdW-DF2": -1.29, "r²SCAN+rVV10": -1.6, "optB88-vdW": -2.1, "BEEF-vdW": -1.02}, "energy_per_area_in_rev-vdW-DF2_eV_per_nm²": -4.5, "change_of_work_function_eV": {"rev-vdW-DF2": 0.1, "r²SCAN+rVV10": 0.26, "optB88-vdW": 0.14, "BEEF-vdW": 0.39}, "work_function_of_the_clean_slab_eV": {"rev-vdW-DF2": 4.76, "r²SCAN+rVV10": 4.51, "optB88-vdW": 4.78, "BEEF-vdW": 4.63}, "tilt_of_each_tail_degrees": [50], "thickness_Å": 17.9, "gauche_bonds_within_the_cell's_tails": 0, "each_molecule's_bonds_to_the_face_Å": ["O–Ag 2.23, O–Ag 2.28, O–Ag 2.34, O–Ag 2.39, O–Ag 2.41, O–Ag 2.52"], "packings_relaxed_with_the_potential": 80, "DFT's_other_packings_above_it_eV_per_molecule": [0.0, 0.05]}], "between_the_densities": {"molecules_per_nm²_with_the_lowest_energy_per_molecule": {"rev-vdW-DF2": 3.47, "r²SCAN+rVV10": 3.47, "optB88-vdW": 3.47, "BEEF-vdW": 3.47}, "one_density_is_within_0.05_eV_of_the_lowest_in_every_method": true, "energy_of_each_added_molecule_eV": {"from 3.47 to 3.97 per nm²": {"rev-vdW-DF2": 0.2, "r²SCAN+rVV10": -0.4, "optB88-vdW": -0.5, "BEEF-vdW": 3.0}, "from 3.97 to 4.63 per nm²": {"rev-vdW-DF2": -0.4, "r²SCAN+rVV10": -1.3, "optB88-vdW": -1.5, "BEEF-vdW": 1.3}}, "note": "An added molecule's energy is a small difference between two layers, which magnifies their errors several times."}, "structure_of_one_layer": {"molecules_per_nm²": 4.63, "cell_Å": [[-4.324, 2.496, 0.0], [0.0, -4.993, 0.0], [0.0, 0.0, 54.0]], "atoms_Å": ["Ag -1.44 -0.83 1.00 held", "Ag 0.00 -1.66 3.35 held", "Ag -2.82 0.05 5.75", "Ag -1.42 -0.77 8.39", "Ag -2.88 1.66 1.00 held", "Ag -1.44 0.83 3.35 held", "Ag -0.01 -0.08 5.76", "Ag -2.95 1.68 8.35", "Ag 0.00 -3.33 1.00 held", "Ag -2.88 -1.66 3.35 held", "Ag -1.52 -2.44 5.71", "Ag -0.07 -3.26 7.78", "O -3.26 3.63 9.71", "P -4.47 4.30 10.46", "O -5.78 3.61 9.99", "O -4.48 5.82 10.21", "C -4.23 3.91 12.21", "C -2.88 4.36 12.78", "C -2.66 3.77 14.18", "C -1.33 4.16 14.81", "C -1.11 3.52 16.18", "C 0.22 3.89 16.83", "C 0.44 3.23 18.19", "C 1.76 3.60 18.85", "C 1.98 2.93 20.20", "C 3.31 3.30 20.86", "C 3.53 2.63 22.21", "C 4.85 3.00 22.87", "C 5.06 2.33 24.23", "C 6.38 2.70 24.90", "C 6.58 2.03 26.26", "C 7.90 2.41 26.94", "C 8.08 1.75 28.31", "C 9.39 2.15 28.99", "H -4.32 2.81 12.24", "H -5.08 4.33 12.78", "H -2.08 4.04 12.10", "H -2.84 5.46 12.82", "H -3.49 4.07 14.85", "H -2.72 2.67 14.11", "H -1.27 5.26 14.91", "H -0.50 3.87 14.14", "H -1.94 3.80 16.86", "H -1.16 2.41 16.08", "H 0.28 4.99 16.94", "H 1.05 3.62 16.15", "H 0.38 2.13 18.08", "H -0.40 3.50 18.87", "H 2.60 3.34 18.17", "H 1.82 4.70 18.97", "H 1.93 1.83 20.08", "H 1.15 3.20 20.88", "H 3.36 4.40 20.98", "H 4.14 3.04 20.18", "H 3.48 1.53 22.09", "H 2.69 2.89 22.89", "H 4.90 4.10 23.00", "H 5.69 2.74 22.20", "H 5.01 1.23 24.11", "H 4.22 2.59 24.90", "H 6.43 3.80 25.02", "H 7.23 2.44 24.23", "H 5.74 2.30 26.92", "H 6.54 0.93 26.13", "H 7.95 3.51 27.05", "H 8.75 2.14 26.28", "H 7.23 2.02 28.96", "H 8.04 0.65 28.19", "H 9.51 1.65 29.97", "H 10.26 1.87 28.36", "H 9.44 3.23 29.15"]}, "run_times": ["rev-vdW-DF2 relaxation of a molecule in VASP, with the learned potential PET-MAD-S choosing the steps, 3 runs (61 atoms): 573 to 789 s each on 32 vCPUs (AMD EPYC).", "single points of a molecule in VASP, in rev-vdW-DF2, optB88-vdW, BEEF-vdW (61 atoms): 480 s on 32 vCPUs (AMD EPYC).", "single points of a molecule in VASP, in r²SCAN+rVV10 (61 atoms): 666 s on 32 vCPUs (Intel Xeon).", "rev-vdW-DF2 relaxation of a molecule in VASP, with the learned potential PET-MAD-S choosing the steps (2 atoms): 160 s on 8 vCPUs (AMD EPYC).", "single points of a molecule in VASP, in rev-vdW-DF2, optB88-vdW, BEEF-vdW (2 atoms): 206 s on 8 vCPUs (AMD EPYC).", "single points of a molecule in VASP, in r²SCAN+rVV10 (2 atoms): 183 s on 8 vCPUs (AMD EPYC).", "search over packings with the learned potential PET-MAD-S and D3, 2 runs (71 to 75 atoms): 333 to 343 s each on 16 vCPUs (AMD EPYC).", "rev-vdW-DF2 relaxation in VASP, with the learned potential PET-MAD-S choosing the steps, 11 runs (71 to 146 atoms): 1,924 to 25,280 s each on 32 vCPUs (AMD EPYC, Intel Xeon).", "rev-vdW-DF2 relaxation in VASP, with the learned potential PET-MAD-S choosing the steps, 6 runs (12 to 28 atoms): 489 to 2,947 s each on 16 vCPUs (AMD EPYC, Intel Xeon).", "single points in VASP, in rev-vdW-DF2, optB88-vdW, BEEF-vdW, 3 runs (71 to 146 atoms): 1,576 to 3,574 s each on 32 vCPUs (AMD EPYC).", "single points in VASP, in r²SCAN+rVV10, 6 runs (12 to 146 atoms): 1,249 to 7,926 s each on 32 vCPUs (AMD EPYC, Intel Xeon).", "single points in VASP, in rev-vdW-DF2, with spin, 3 runs (71 to 146 atoms): 835 to 1,306 s each on 32 vCPUs (AMD EPYC).", "single points in VASP, in rev-vdW-DF2, optB88-vdW, BEEF-vdW, 3 runs (12 to 28 atoms): 1,048 to 2,653 s each on 16 vCPUs (AMD EPYC).", "search over packings with the learned potential PET-MAD-S and D3 (146 atoms): 964 s on 32 vCPUs (AMD EPYC)."]}